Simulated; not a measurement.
{"formula": "Ba3CaRh2O9", "space_group": "C2/c", "property": "plasma frequency and Fermi velocity", "method": {"name": "r²SCAN", "program": "The DFT code and BoltzTraP2 26.3.1", "known_error": "In our tests on 28 metals, its plasma frequencies missed the measured ones by 13% in the median and were mostly too high, most of all in the magnets Fe and FeSn, at 1.7 and 2.6 times the measured."}, "notes": ["BoltzTraP2 interpolated the bands from 2746 irreducible k-points. The sums over the Fermi surface are at 300 K, without spin–orbit coupling. The plasma frequency is Drude's, unscreened. All electrons are taken to have one mean free path λ, which isn't calculated. Correlations that make electrons heavier are left out.", "These are the figures of the magnetic order that is given, and can change much with that order.", "The remaining notes are on the crystal's structure and ground state.", "Without a U, r²SCAN can turn an insulating oxide or halide with moments into a metal.", "r²SCAN can give a metal moments that are too large, or that the real one lacks, and can choose the wrong order."], "caution": "The crystal's structure or ground state is in some doubt; see the notes after the results.", "values": {"plasma_frequency_eV": 1.07, "rms_fermi_velocity_1e5_m_per_s": 1.42, "resistivity_times_mean_free_path_1e-16_ohm_m2": 65.8, "lowest_plasma_frequency_eV": 0.73, "highest_plasma_frequency_eV": 1.52, "resistivity_times_mean_free_path_along_best_axis_1e-16_ohm_m2": 34.0, "resistivity_times_mean_free_path_along_worst_axis_1e-16_ohm_m2": 127, "spin_polarisation_of_current_percent": -100}, "structure": {"cell": {"a": 5.895, "b": 10.191, "c": 14.636, "beta": 91.43}, "sites": [["Ba", "4e", 0, 0.0027, 0.25], ["Ba", "8f", 0.0059, 0.3329, 0.5906], ["Ca", "4a", 0, 0, 0], ["Rh", "8f", 0.0117, 0.334, 0.1587], ["O", "4e", 0, 0.4834, 0.25], ["O", "8f", 0.0222, 0.1775, 0.0887], ["O", "8f", 0.2103, 0.4109, 0.4204], ["O", "8f", 0.223, 0.2599, 0.2572], ["O", "8f", 0.256, 0.4111, 0.0959]], "relaxed_in": "r²SCAN", "starting_structure": "a guess, made by putting other elements into another crystal's structure, and relaxing or resizing it with learned potentials"}, "ground_state": {"method": "r²SCAN", "program": "dft", "energy_above_hull_meV_per_atom": 0, "magnetic_order": "ferromagnetic", "kind_of_order_is_decided_in_this_method": false}, "notes_on_the_results": {"notes": ["The plasma frequency is 1.52 eV at 4° from c, 0.76 along b and 0.73 at 4° from the normal to the bc plane, with a root mean square of 1.07.", "The resistivity times λ is 34.0 × 10⁻¹⁶ Ω m² at 4° from c, 120 along b and 127 at 4° from the normal to the bc plane, with a harmonic mean of 65.8.", "The mean plasma frequency is 0.00 eV for the majority spin and 1.07 eV for the minority spin, which add in squares. In these sums the two spins have 0.00 and 0.32 states per eV and atom. With one relaxation time, the current's spin polarisation is 100%, in favour of the minority spin.", "The remaining notes are on the crystal's structure and ground state.", "Learned potentials relaxed some other structures of this formula and put them higher, and DFT didn't calculate them, so one may still be lower.", "The magnetic order is undecided, since the lowest states are too close to rank with confidence.", "The ground state leaves out spin–orbit coupling, which is strong on Rh, and can change or remove the moments, and with them the order and any gap."]}, "run_times": {"this_property": ["r²SCAN single point with band energies, 19 runs (30 atoms, 240 k-points, spin-polarised): from 76 s (bands at 57 k-points) to 3.6 min (bands at 343 k-points) on 16 vCPUs (AMD EPYC), summing to 51 min.", "BoltzTraP2, band interpolation and Boltzmann transport, 5 runs (30 atoms): from 5 s (13 bands, 57 irreducible k-points) to 36 s (14 bands, 2,746 irreducible k-points) on 4 vCPUs, summing to 59 s.", "Together these used 14 vCPU-hours."]}}